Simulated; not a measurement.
{"material": "Cmc2₁ Cs₂Se₃(010) on I4₁/a BaWO₄(001)", "family": "junctions of semiconductors and insulators", "design": {"substrate": "BaWO4", "film": "Cs2Se3", "fit": 1}, "method": "One abrupt interface between two stoichiometric slabs in vacuum, at 0 K, with the film strained to the substrate. Indices are on the axes of each space group's standard setting. Each crystal was relaxed beforehand in r²SCAN+rVV10 in VASP. The learned potential PET-MAD ranked its faces and endings, and with D3 chose the arrangement, and but for magnetic metals and some other magnets set the film's thinning and inner displacements and each slab's far face, which DFT holds as they are. r²SCAN+rVV10 in our DFT code (PAW, 480 eV, dipole correction) relaxed up to 6 Å on each side of the interface, and the same atoms of each slab alone, for up to three pairs of endings. The values are those of the pair with the highest work of separation less the cost of its two cuts, which is the potential's less what the bare slabs gain in DFT. Band edges are those of the unstrained bulk crystals in HSE06, plus any spin–orbit shift from r²SCAN in VASP, lined up by the atoms' potentials in each slab's middle, and followed to the interface along any field there.", "check_against_measurements": {"summary": "The valence offsets were compared with published measurements on 103 pairs, whatever face was measured, and the conduction offsets on 40, many of them derived from measured gaps. They were 0.91 and 0.93 eV off (root mean square). Half of the valence offsets were within 0.38 eV, but 19 missed by over 1 eV, and the worst by 3.9 eV. Sorted afterwards, those with a face that is said to be made neutral by a partly filled plane, or with a warning of a field, did no better than predicting no change, and those with a gap of over 6 eV were about 1.2 eV off. The work and the dipole are unchecked. About a fifth of the library was added after this comparison: most of its magnets, ordered alloys and semimetals, every crystal of over 24 atoms, and those with Pr, Nd or a noble gas.", "properties": {"valence offset": {"bar": "missed, with a mean error in a change of 0.92 eV, against a bar of 0.35 and 1.76 for predicting no change", "least_change_taken_as_resolved": "0.95 eV"}, "conduction offset": {"bar": "missed, with a mean error in a change of 0.70 eV, against a bar of 0.35 and 1.42 for predicting no change", "least_change_taken_as_resolved": "0.95 eV"}}}, "known_limit": "Our DFT code often warns that a k-mesh, which is shifted off Γ, lacks the crystal's symmetry. For 107 bulk crystals with that warning, the HSE06 gaps were within 0.1 eV of VASP's. Its effect on the slabs is untested.", "warnings": ["Nothing tests how far the two crystals would react in time, or whether this interface could be grown. Other faces, endings or oxygen contents can give very different values."], "substrate": {"formula": "BaWO4", "space_group": "I4_1/a", "lattice_lengths_A": [5.609, 5.609, 12.56], "face": "(001)", "cells_in_the_ending": 1, "outer_planes_before_relaxing": "O₂, BaW at 1.0 Å, O₂ at 2.0 Å", "on_the_relaxed_bare_face": "each element's outermost atom lies at a depth of 0.0 Å for O, 0.9 Å for Ba and 1.0 Å for W", "hse06_gap_eV": 6.22, "r2scan_rvv10_gap_without_spin_orbit_coupling_eV": 5.19, "spin_orbit_coupling_included": true, "bare_ionisation_energy_eV": 8.03, "bare_electron_affinity_eV": 1.81}, "film": {"formula": "Cs2Se3", "space_group": "Cmc2_1", "lattice_lengths_A": [7.955, 11.486, 8.168], "face": "(010)", "cells_in_the_ending": 1, "outer_planes_before_relaxing": "Cs₂, Se₂ at 1.1 Å, Se at 1.6 Å, Se at 2.4 Å", "on_the_relaxed_bare_face": "each element's outermost atom lies at a depth of 0.0 Å for Cs and 0.9 Å for Se", "note": "The lattice lengths are the unstrained crystal's, and the bare levels the strained film's.", "hse06_gap_eV": 1.64, "r2scan_rvv10_gap_without_spin_orbit_coupling_eV": 1.02, "spin_orbit_coupling_included": true, "bare_ionisation_energy_eV": 3.44, "bare_electron_affinity_eV": 1.8}, "fit": "1 cell of Cs₂Se₃(010) on 2 of BaWO₄(001), with [001] along [110], in 62.9 Å² and 112 atoms; the film is strained by −0.3% and −2.9% in the plane and +1.3% along its normal", "values": {"valence_offset_eV": 3.9, "conduction_offset_eV": -0.68, "work_of_separation_J_per_m2": 0.31, "shortest_distance_across_A": 3.06, "interface_dipole_eV": -0.69, "alignment": "straddling (type I), with the lower conduction edge in Cs₂Se₃ and the higher valence edge in Cs₂Se₃"}, "standard_errors": {}, "definitions": {"valence_offset_eV": "The film's valence edge less the substrate's.", "conduction_offset_eV": "The film's conduction edge less the substrate's.", "work_of_separation_J_per_m2": "The energy to part the interface into two relaxed slabs, with the film still strained.", "shortest_distance_across_A": "The shortest distance between an atom of the substrate and one of the film.", "interface_dipole_eV": "How far joining raises the film's levels against the substrate's, from where a common vacuum level puts them."}, "search": ["the learned potential PET-MAD, with D3's dispersion, relaxed 32 placings, and has a work of separation of 0.39 J/m² for this one", "BaWO₄ ends, before relaxing and in one cell of its face, in O₂, BaW at 1.0 Å, O₂ at 2.0 Å", "Cs₂Se₃ ends, before relaxing and in one cell of its face, in Cs₂, Se₂ at 1.1 Å, Se at 1.6 Å, Se at 2.4 Å"], "other_endings": [], "bonding": "shortest distance across 3.06 Å (Cs–O, the film's atom first); contacts within 1.17 times their covalent radii and 0.7 Å of both atoms' shortest: Cs–O 6.4 per nm² at 3.06–3.30 Å, Se–Ba 1.6 per nm² at 3.53 Å", "structure": {"cell_A": [[5.609, 5.609, 0.0], [-5.609, 5.609, 0.0], [0.0, 0.0, 56.0]], "symbols": "O O Ba W O O O O Ba W O O O O Ba W O O O O Ba W O O O O Ba W O O O O Ba W O O O O Ba W O O O O Ba W O O O O Ba W O O O O Ba W O O O O Ba W O O O O Ba W O O Cs Cs Se Se Se Se Se Se Cs Cs Cs Cs Se Se Se Se Se Se Cs Cs Cs Cs Se Se Se Se Se Se Cs Cs Cs Cs Se Se Se Se Se Se Cs Cs", "substrate_atoms": 72, "positions_from_the_learned_potential_A": [[1.21, 3.6, 7.38], [-1.22, 7.62, 7.38], [-2.8, 5.61, 8.3], [-0.0, 2.8, 8.39], [-0.81, 9.71, 9.33], [0.81, 1.49, 9.32], [-2.08, 7.12, 10.46], [2.08, 4.1, 10.46], [-5.61, 5.61, 11.44], [-2.8, 8.41, 11.45], [1.51, 2.09, 12.44], [-1.51, 9.13, 12.44], [-1.51, 6.33, 13.58], [1.51, 4.89, 13.58], [0.0, 2.8, 14.58], [-2.8, 5.61, 14.58], [-3.52, 6.9, 15.58], [3.52, 4.31, 15.58], [0.72, 4.31, 16.72], [-0.72, 6.9, 16.72], [2.8, 2.8, 17.72], [0.0, 0.0, 17.72], [4.31, 4.89, 18.72], [-4.31, 6.33, 18.72], [1.3, 3.52, 19.86], [-1.3, 7.7, 19.86], [-2.83, 5.59, 20.83], [0.0, 2.81, 20.85], [-0.72, 9.68, 21.88], [0.72, 1.53, 21.88], [-2.04, 7.08, 22.97], [2.02, 4.14, 22.95], [-5.58, 5.6, 24.11], [2.8, 2.81, 23.87], [1.57, 2.1, 24.92], [-1.59, 9.16, 24.92], [1.21, 9.21, 7.38], [-1.22, 2.01, 7.38], [2.81, 5.61, 8.3], [-0.0, 8.41, 8.39], [-0.81, 4.11, 9.33], [0.81, 7.1, 9.32], [3.53, 7.12, 10.46], [-3.53, 4.1, 10.46], [0.0, 5.61, 11.44], [2.81, 8.41, 11.45], [1.51, 7.7, 12.44], [-1.51, 3.52, 12.44], [4.1, 6.33, 13.58], [-4.1, 4.89, 13.58], [0.0, 8.41, 14.58], [2.8, 5.61, 14.58], [2.09, 6.9, 15.58], [-2.09, 4.31, 15.58], [0.72, 9.92, 16.72], [-0.72, 1.3, 16.72], [-2.8, 2.8, 17.72], [0.0, 5.61, 17.72], [-1.3, 4.89, 18.72], [1.3, 6.33, 18.72], [1.3, 9.13, 19.86], [-1.3, 2.09, 19.86], [2.84, 5.62, 20.83], [0.0, 8.41, 20.85], [-0.74, 4.1, 21.84], [0.74, 7.11, 21.84], [3.59, 7.09, 23.07], [-3.58, 4.09, 23.04], [-0.01, 5.6, 23.85], [2.8, 8.4, 24.0], [1.52, 7.62, 24.97], [-1.56, 3.59, 24.98], [3.28, 6.12, 48.62], [-3.42, 5.04, 48.53], [-2.75, 8.39, 47.7], [-0.06, 5.72, 47.7], [-0.44, 8.02, 47.25], [-0.42, 2.43, 46.28], [-0.05, 0.12, 45.8], [-2.73, 2.8, 45.8], [2.09, 4.94, 44.89], [-2.21, 6.25, 44.7], [0.58, 9.03, 42.94], [-0.7, 2.15, 42.71], [0.09, 5.6, 41.88], [2.74, 2.92, 41.88], [2.39, 5.22, 41.36], [-3.22, 5.22, 40.46], [-2.87, 2.92, 39.94], [-5.51, 5.6, 39.94], [-0.71, 7.76, 39.11], [0.57, 3.42, 38.88], [3.38, 6.23, 37.12], [-3.51, 4.96, 36.89], [-2.71, 8.41, 36.06], [-0.07, 5.73, 36.06], [-0.42, 8.03, 35.55], [-0.41, 2.42, 34.64], [-0.07, 0.11, 34.12], [-2.7, 2.79, 34.12], [2.1, 4.96, 33.29], [-2.23, 6.23, 33.06], [0.56, 9.1, 31.27], [-0.62, 2.03, 31.05], [0.02, 5.6, 30.33], [2.75, 2.98, 30.19], [2.3, 5.28, 29.75], [-3.34, 5.26, 28.62], [-2.93, 2.94, 28.53], [0.02, 11.2, 27.94], [-0.59, 7.78, 27.41], [0.38, 3.4, 27.36]], "relaxed_positions_A": [[1.21, 3.6, 7.38], [-1.22, 7.62, 7.38], [-2.8, 5.61, 8.3], [-0.0, 2.8, 8.39], [-0.81, 9.71, 9.33], [0.81, 1.49, 9.32], [-2.08, 7.12, 10.46], [2.08, 4.1, 10.46], [-5.61, 5.61, 11.44], [-2.8, 8.41, 11.45], [1.51, 2.09, 12.44], [-1.51, 9.13, 12.44], [-1.51, 6.33, 13.58], [1.51, 4.89, 13.58], [0.0, 2.8, 14.58], [-2.8, 5.61, 14.58], [-3.52, 6.9, 15.58], [3.52, 4.31, 15.58], [0.72, 4.31, 16.72], [-0.72, 6.9, 16.72], [2.8, 2.8, 17.72], [0.0, 0.0, 17.72], [4.31, 4.89, 18.72], [-4.31, 6.33, 18.72], [1.3, 3.52, 19.86], [-1.3, 7.7, 19.86], [-2.84, 5.59, 20.85], [-0.0, 2.81, 20.86], [-0.73, 9.67, 21.89], [0.72, 1.54, 21.88], [-2.02, 7.08, 22.93], [1.99, 4.13, 22.89], [-5.58, 5.6, 24.18], [2.79, 2.82, 23.82], [1.56, 2.12, 24.88], [-1.61, 9.18, 24.87], [1.21, 9.21, 7.38], [-1.22, 2.01, 7.38], [2.81, 5.61, 8.3], [-0.0, 8.41, 8.39], [-0.81, 4.11, 9.33], [0.81, 7.1, 9.32], [3.53, 7.12, 10.46], [-3.53, 4.1, 10.46], [0.0, 5.61, 11.44], [2.81, 8.41, 11.45], [1.51, 7.7, 12.44], [-1.51, 3.52, 12.44], [4.1, 6.33, 13.58], [-4.1, 4.89, 13.58], [0.0, 8.41, 14.58], [2.8, 5.61, 14.58], [2.09, 6.9, 15.58], [-2.09, 4.31, 15.58], [0.72, 9.92, 16.72], [-0.72, 1.3, 16.72], [-2.8, 2.8, 17.72], [0.0, 5.61, 17.72], [-1.3, 4.89, 18.72], [1.3, 6.33, 18.72], [1.3, 9.13, 19.86], [-1.3, 2.09, 19.86], [2.84, 5.63, 20.85], [0.0, 8.41, 20.86], [-0.75, 4.11, 21.84], [0.73, 7.1, 21.84], [3.6, 7.09, 23.02], [-3.6, 4.09, 22.99], [-0.02, 5.6, 23.9], [2.79, 8.39, 23.95], [1.53, 7.62, 24.93], [-1.57, 3.58, 24.94], [3.29, 6.13, 48.52], [-3.41, 5.05, 48.43], [-2.74, 8.41, 47.6], [-0.06, 5.73, 47.59], [-0.43, 8.04, 47.15], [-0.41, 2.44, 46.18], [-0.04, 0.13, 45.7], [-2.72, 2.81, 45.7], [2.1, 4.95, 44.79], [-2.2, 6.26, 44.6], [0.59, 9.05, 42.84], [-0.69, 2.16, 42.61], [0.1, 5.61, 41.78], [2.75, 2.94, 41.78], [2.4, 5.24, 41.26], [-3.21, 5.23, 40.36], [-2.86, 2.93, 39.84], [-5.5, 5.61, 39.83], [-0.7, 7.77, 39.01], [0.58, 3.43, 38.78], [3.39, 6.24, 37.02], [-3.5, 4.97, 36.79], [-2.7, 8.42, 35.96], [-0.06, 5.74, 35.96], [-0.41, 8.04, 35.45], [-0.4, 2.43, 34.54], [-0.06, 0.13, 34.02], [-2.69, 2.81, 34.02], [2.11, 4.97, 33.19], [-2.22, 6.24, 32.96], [0.61, 9.12, 31.17], [-0.64, 2.02, 30.96], [0.04, 5.62, 30.27], [2.76, 2.99, 30.11], [2.31, 5.3, 29.66], [-3.32, 5.2, 28.44], [-2.95, 2.86, 28.35], [0.03, 11.19, 27.72], [-0.63, 7.77, 27.42], [0.38, 3.45, 27.38]], "largest_force_eV_per_A": 0.037}, "run_times": ["structure search with the learned potential PET-MAD and D3 (112 atoms): 229 s on 16 vCPUs (AMD EPYC).", "r²SCAN+rVV10 potentials and edges of a bulk crystal in our DFT code, 2 runs (10 to 12 atoms): 6 to 11 s each on 16 vCPUs (AMD EPYC, Intel Xeon).", "HSE06 band edges of a bulk crystal in our DFT code, 2 runs (10 to 12 atoms): 25 to 37 s each on 16 vCPUs (Intel Xeon).", "r²SCAN+rVV10 relaxation of a slab in our DFT code, 3 runs (40 to 112 atoms): 45 to 298 s each on 16 vCPUs (Intel Xeon).", "r²SCAN+rVV10 single point of a slab in our DFT code, 3 runs (40 to 112 atoms): 29 to 230 s each on 16 vCPUs (AMD EPYC, Intel Xeon)."]}